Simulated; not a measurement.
{"what": "the Ga 2p XPS line, atom by atom", "series": ["the Ga 2p line in this stack, by the atom's bonds and depth, with typical atoms of the commonest and the most unlike bondings", "the core lines of amorphous Al₂O₃ on amorphous InGaZnO₄ and of stacks made from the same glass, by the channel's share of In among In and Ga"], "stack": "amorphous Al₂O₃ on amorphous InGa₃Zn₂O₈", "model": "The clean cell has 270 atoms and is 11.0 × 11.0 Å in the plane. It repeats 14 Å of amorphous InGa₃Zn₂O₈ and 11 Å of amorphous Al₂O₃, with no vacuum. The periodic stack has 14 Å of amorphous InGa₃Zn₂O₈ and 11 Å of amorphous Al₂O₃, with two abrupt interfaces and no hydrogen. Both glasses were melted and quenched together, with walls to keep their cations from mixing, on the learned potential NEP89, and then annealed on the learned potential PET-MAD, while a restraint kept the layers from polarising along the normal. This one was chosen from 8 that r²SCAN relaxed, by their energies, gaps, built-in fields and odd coordinations. It was quenched as InGaZnO₄, and Ga then replaced half of the In, evenly in depth and on the sites with fewer neighbours. r²SCAN aged it by keeping whichever of 1022 local disturbances lowered it, and relaxed its atoms and its period at a fixed area. The glass rearranged on that replacement, with atoms moving by up to 2.2 Å, so a site may have other neighbours than in the InGaZnO₄ stack. It is one model of many possible local structures.", "method": "XPS binding energies by ΔSCF in VASP 6.6.1, with plane waves to 420 eV and PAW potentials, in the screened hybrid HSE06, the meta-GGA r²SCAN and the GGA PBEsol, each self-consistent. A binding energy is the total energy with one core electron taken from one atom, less the ground state's, with the atoms held. The valence electrons relax about the hole. The hole is spherical and has no spin, and the other core electrons are frozen, so there are no multiplets, spin–orbit splittings, satellites or widths. The structures were relaxed beforehand in our DFT code's HSE06. The runs have the one k-point (¼, ¼, ¼). The electron leaves the cell, and the hole's periodic images are removed by this study's own solution of Komsa and Pasquarello's model, with the layers' calculated optical permittivities. That leaves a lone hole at its nearest interface, with the thick layer on each side going on for ever, and with any layer of under 8.5 Å between them as it is. No layer has free carriers. The PAW files are Al_GW, Ga_d, In_d, O and Zn. VASP's warning from BRMIX comes once, as a charged cell's run starts from neutral atoms' densities, and is harmless there. Where mixing didn't settle, a run went on by direct minimisation, and any error from FEXCP is that first try's.", "known_errors": "Against measurements, this study's HSE06 values (r²SCAN's at metals) were off on average by 0.32 eV (28.4%) in 55 shifts of atoms at interfaces or defects (with the right sign in 50 of the 51 of 0.3 eV or more), 0.33 eV (12.1%) in 16 shifts between layers (with the right sign in 16 of the 16 of 0.3 eV or more) and 0.42 eV (42% of a typical shift of 1 eV) in 38 lines counted from another element's or from a metal's Fermi level. Our marks are 25% with nine right signs in ten for each of the first two groups, and 0.5 eV for the third. By those, the first misses. Without GeO₂'s values, whose miss led us to change Ge's PAW file, the first group was 0.29 eV (26.6%) off, and the first misses. 49 more measured values have no calculated one. A measured peak's assignment to a bonding is itself often inferred, and some were measured on another shell, as Ga's and Ge's 3d. Of the shifts in the first two groups, Ga's 6 were 0.39 eV (55%) off, too small. As a test of the frozen core, HSE06's shifts between gas molecules were set against all-electron ΔSCF in PySCF: Ga 2p was, on average over 2 shifts, 0.08 eV (5%) too large. In r²SCAN, a cell of twice the area moved six shifts in three clean stacks by up to 0.04 eV (4% of a shift of 1 eV), and a 4 × 4 mesh of k-points by up to 0.01. A shift between two layers includes this model's interface dipole. Its error can only be judged from the band offsets, which have the functional's own error too.", "conventions": "A shift is positive where the binding energy is higher, and counts from a layer's mean line in the clean stack: Ga 2p from that of the amorphous InGa₃Zn₂O₈. A mean line is that of the layer's regular inner atoms, with their mean initial state and the mean screening of up to three of them. A shift's initial-state part is that of the core's Kohn–Sham level in the ground state, and its final-state part is the rest, which comes from how the hole is screened. Where both layers have an element, each atom's shift counts from the layer in which it lies. No shift between the two layers is given, since this model's interface dipole is probably far from a real stack's. Each binding energy is calculated as a difference from the same line in a gas. A shift uses no measured value. The valence edge of amorphous InGa₃Zn₂O₈ is its bulk's, at the layer's middle in the clean stack, in each functional's own bands, and a crystal's includes spin–orbit coupling. Its distance from this cell's last filled level is our DFT code's, with r²SCAN's for PBEsol. A measurement from the Fermi level is higher by that level's height over the edge. An IAO charge is an atom's charge in our DFT code's intrinsic atomic orbitals, in HSE06, without the hole. Atoms keep their numbers in the clean stack. A depth counts from the plane that divides two layers, which an interface's own atoms can lie on either side of. Interface 1 is amorphous InGa₃Zn₂O₈ under amorphous Al₂O₃. Interface 2 is amorphous InGa₃Zn₂O₈ over amorphous Al₂O₃.", "mean_lines": [{"line": "Ga 2p", "layer": "amorphous InGa₃Zn₂O₈", "inner_atoms": 18, "of_which_a_hole_counts_in_the_mean": 3, "shift_eV": "the zero", "Ga 2p binding energy from the valence edge of amorphous InGa₃Zn₂O₈, less that of gaseous GaCl₃ from the vacuum, eV": {"HSE06": -11.05, "r²SCAN": -10.27, "PBEsol": -10.0}, "standard_deviation_of_their_initial_state_shifts_in_PBEsol_eV": 0.25, "slope_of_the_layer's_initial_state_shifts_along_z_in_PBEsol_eV_per_nm": 0.11, "part of the line that is screening by the other layers, in the continuum model, eV": 0.03}], "atoms_with_a_hole": [{"atom": "Ga10", "place": "5.3 Å into the amorphous InGa₃Zn₂O₈ from interface 1", "bonds_angstrom": {"O81": 1.857, "O104": 1.884, "O263": 1.921, "O132": 1.981, "O129": 2.092}, "iao_charge": 1.02, "Ga 2p shift, eV": {"HSE06": -0.21, "r²SCAN": -0.2, "PBEsol": -0.2}, "parts_of_PBEsol's_shift_eV": {"initial_state": -0.21, "final_state": 0.01}}, {"atom": "Ga11", "place": "0.5 Å into the amorphous InGa₃Zn₂O₈ from interface 1", "bonds_angstrom": {"O193": 1.808, "O216": 1.839, "O106": 1.87, "O101": 1.899}, "iao_charge": 1.08, "Ga 2p shift, eV": {"HSE06": 0.1, "r²SCAN": 0.12, "PBEsol": 0.13}, "parts_of_PBEsol's_shift_eV": {"initial_state": 0.08, "final_state": 0.05}}, {"atom": "Ga25", "place": "0.7 Å into the amorphous Al₂O₃ from interface 1", "bonds_angstrom": {"O225": 1.943, "O117": 1.956, "O229": 1.965, "O122": 1.994, "O106": 2.063}, "iao_charge": 1.15, "Ga 2p shift, eV": {"HSE06": 0.4, "r²SCAN": 0.39, "PBEsol": 0.38}, "parts_of_PBEsol's_shift_eV": {"initial_state": 0.2, "final_state": 0.18}}, {"atom": "Ga37", "place": "5.2 Å into the amorphous InGa₃Zn₂O₈ from interface 2", "bonds_angstrom": {"O131": 1.879, "O203": 1.888, "O242": 1.909, "O64": 1.927, "O100": 1.964}, "iao_charge": 1.02, "Ga 2p shift, eV": {"HSE06": -0.15, "r²SCAN": -0.15, "PBEsol": -0.16}, "parts_of_PBEsol's_shift_eV": {"initial_state": -0.17, "final_state": 0.01}}, {"atom": "Ga17", "place": "5.6 Å into the amorphous InGa₃Zn₂O₈ from interface 2", "bonds_angstrom": {"O64": 1.828, "O95": 1.853, "O243": 1.856, "O238": 1.897}, "iao_charge": 1.1, "Ga 2p shift, eV": {"HSE06": 0.24, "r²SCAN": 0.23, "PBEsol": 0.2}, "parts_of_PBEsol's_shift_eV": {"initial_state": 0.22, "final_state": -0.02}}], "agreement_of_the_functionals_on_those_shifts": {"margin": 0.1, "all methods": {"on_each_atom's_sign": {"agree": 4, "disagree": 0, "too_close_to_tell": 1}, "on_each_pair's_order": {"agree": 8, "disagree": 0, "too_close_to_tell": 2}}, "r²SCAN against HSE06": {"on_each_atom's_sign": {"agree": 4, "disagree": 0, "too_close_to_tell": 1}, "on_each_pair's_order": {"agree": 9, "disagree": 0, "too_close_to_tell": 1}, "mean_difference": 0.002, "mean_absolute_difference_as_percent_of_the_mean_size": 4.5, "mean_absolute_difference_in_changes_between_atoms_as_percent_of_their_mean_size": 5.0}, "PBEsol against HSE06": {"on_each_atom's_sign": {"agree": 4, "disagree": 0, "too_close_to_tell": 1}, "on_each_pair's_order": {"agree": 8, "disagree": 0, "too_close_to_tell": 2}, "mean_difference": -0.006, "mean_absolute_difference_as_percent_of_the_mean_size": 10.0, "mean_absolute_difference_in_changes_between_atoms_as_percent_of_their_mean_size": 10.6}}, "PBEsol's initial-state shifts of all the Ga atoms, with no hole": [{"layer": "amorphous InGa₃Zn₂O₈", "bonded_to": "four O", "atoms": 19, "mean_eV": 0.05, "range_eV": [-0.47, 0.54]}, {"layer": "amorphous InGa₃Zn₂O₈", "bonded_to": "five O", "atoms": 11, "mean_eV": -0.07, "range_eV": [-0.26, 0.31]}], "median minutes for one hole on 32 CPUs, with each functional starting from the last one's orbitals": {"PBEsol": 10.3, "r²SCAN": 4.6, "HSE06": 77.4}, "run_times": ["single points of the ground state in VASP, in PBEsol, then r²SCAN, then HSE06 (270 atoms): 6,343 s on 32 vCPUs (AMD EPYC).", "single points with a core hole in VASP, in PBEsol, then r²SCAN, then HSE06, 5 runs (270 atoms): 3,727 to 8,936 s each on 32 vCPUs (AMD EPYC, Intel Xeon)."]}